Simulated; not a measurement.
{"material": "amorphous Si₇₃Ta₂₇ oxide", "family": "silicate, aluminate and oxynitride glasses", "design": {"Al": 0, "Mg": 0, "Sr": 0, "La": 0, "Y": 0, "Sc": 0, "Ta": 27, "Ti": 0, "nitrogen": 0}, "nominal_atomic_percent": {"Si": 23.29, "Ta": 8.61, "O": 68.1}, "method": "One small cell of this glass, which a learned potential quenched from the melt. r²SCAN in the DFT code relaxed the atoms without spin, in a cell whose volume the potential had set, and HSE06 was run on the result. A gap lies between a cell's highest filled and lowest empty levels at Γ, so tail and defect states count. The formation energy is from the elements' crystals and O₂ and N₂ molecules, with no correction. The quench is many orders of magnitude faster than any real melt's, and the glass has no hydrogen or pores, so a deposited film may be denser or lighter. This composition may crystallise or unmix when it is really melted.", "check_against_measurements": "None of these values has been checked against measurements.", "atoms_in_the_cell": {"O": 56, "Si": 18, "Ta": 8}, "shows_crystalline_order": false, "formation_energy_ev_per_atom": -2.91, "r2scan_gap_ev": 3.87, "hse06_gap_ev": 5.043, "relaxation": {"converged": true, "steps": 7, "energy_change_ev": -0.212, "largest_force_left_ev_per_angstrom": 0.048}, "structure_from_the_learned_potential": {"cubic_cell_side_angstrom": 10.856, "positions_angstrom": {"O": [[6.06, 4.037, 10.619], [0.33, 0.074, 5.379], [9.194, 1.796, 5.282], [6.022, 10.528, 10.757], [10.597, 3.224, 0.659], [3.643, 1.129, 0.896], [9.538, 9.176, 0.152], [2.777, 8.972, 7.371], [1.94, 4.587, 8.995], [6.115, 7.885, 0.408], [0.195, 5.703, 10.734], [1.56, 1.882, 10.272], [6.22, 1.876, 9.163], [3.878, 2.803, 9.77], [1.798, 8.293, 5.127], [6.564, 6.806, 9.003], [8.336, 6.583, 6.868], [0.722, 9.856, 9.096], [8.573, 4.589, 0.392], [7.295, 1.817, 0.731], [10.503, 3.532, 3.868], [4.465, 8.293, 5.322], [3.509, 5.106, 3.537], [3.591, 2.308, 3.231], [10.209, 4.025, 8.945], [9.692, 8.308, 5.391], [4.147, 6.165, 10.248], [5.588, 6.03, 5.981], [6.493, 8.399, 6.98], [8.313, 0.366, 9.664], [2.577, 3.77, 6.71], [10.397, 0.596, 0.435], [4.473, 8.52, 9.31], [2.335, 5.487, 1.328], [3.091, 6.399, 6.571], [5.174, 4.118, 8.01], [1.337, 1.681, 2.056], [7.53, 9.774, 1.864], [2.714, 10.466, 2.867], [4.828, 3.643, 5.083], [0.316, 2.164, 7.039], [1.011, 5.863, 3.645], [9.497, 1.02, 2.844], [1.813, 7.494, 9.512], [9.599, 0.072, 7.429], [9.345, 5.911, 4.428], [2.691, 9.231, 0.481], [4.874, 9.362, 2.07], [7.202, 7.558, 4.666], [8.104, 3.183, 2.988], [5.621, 3.894, 2.438], [2.811, 7.684, 2.673], [3.273, 0.242, 9.244], [0.206, 4.926, 6.077], [10.521, 9.322, 2.882], [8.686, 8.504, 8.558]], "Si": [[9.32, 2.386, 3.737], [6.143, 9.38, 1.058], [2.416, 6.082, 2.817], [8.617, 7.041, 5.322], [5.371, 3.26, 9.389], [3.256, 9.134, 1.996], [7.529, 7.561, 7.932], [0.528, 1.845, 0.655], [10.078, 4.431, 10.546], [5.301, 7.292, 9.954], [3.072, 7.976, 6.157], [10.725, 5.025, 4.466], [4.399, 3.717, 3.512], [10.214, 1.051, 6.328], [3.126, 1.479, 10.243], [2.857, 1.174, 2.322], [6.936, 0.912, 10.251], [5.894, 7.589, 5.685]], "Ta": [[9.377, 10.299, 1.675], [0.265, 9.225, 4.665], [7.182, 3.595, 1.307], [4.219, 4.751, 6.515], [2.662, 9.261, 9.308], [2.136, 5.878, 10.315], [9.698, 9.971, 9.197], [0.799, 3.904, 7.551]]}}, "structure_relaxed_by_dft": {"cubic_cell_side_angstrom": 10.856, "positions_angstrom": {"O": [[6.061, 3.991, 10.585], [0.21, 0.02, 5.379], [9.167, 1.822, 5.28], [5.978, 10.541, 10.847], [10.557, 3.213, 0.637], [3.621, 1.179, 0.887], [9.581, 9.145, 0.176], [2.774, 8.941, 7.382], [1.927, 4.636, 8.964], [6.128, 7.889, 0.4], [0.195, 5.703, 10.729], [1.529, 1.873, 10.259], [6.173, 1.826, 9.18], [3.841, 2.821, 9.738], [1.81, 8.315, 5.125], [6.586, 6.817, 8.997], [8.355, 6.598, 6.873], [0.708, 9.815, 9.127], [8.558, 4.609, 0.348], [7.273, 1.85, 0.739], [10.503, 3.53, 3.861], [4.478, 8.3, 5.346], [3.502, 5.145, 3.571], [3.567, 2.351, 3.218], [10.242, 4.036, 8.928], [9.683, 8.276, 5.323], [4.171, 6.154, 10.23], [5.595, 6.078, 6.108], [6.542, 8.44, 6.985], [8.275, 0.307, 9.768], [2.577, 3.783, 6.722], [10.395, 0.566, 0.42], [4.478, 8.51, 9.311], [2.337, 5.481, 1.339], [3.076, 6.377, 6.52], [5.193, 4.076, 7.973], [1.325, 1.685, 2.041], [7.572, 9.735, 1.877], [2.749, 10.495, 2.857], [4.85, 3.667, 5.051], [0.333, 2.167, 6.98], [0.999, 5.883, 3.659], [9.508, 1.003, 2.847], [1.855, 7.488, 9.541], [9.592, 0.159, 7.509], [9.311, 5.868, 4.427], [2.764, 9.247, 0.482], [4.908, 9.321, 2.132], [7.182, 7.524, 4.671], [8.124, 3.176, 2.947], [5.6, 3.923, 2.42], [2.799, 7.704, 2.681], [3.284, 0.233, 9.267], [0.188, 4.935, 6.08], [10.615, 9.297, 2.83], [8.724, 8.508, 8.56]], "Si": [[9.314, 2.378, 3.716], [6.155, 9.354, 1.099], [2.406, 6.098, 2.809], [8.593, 7.006, 5.316], [5.347, 3.232, 9.357], [3.287, 9.149, 2.003], [7.547, 7.575, 7.937], [0.505, 1.847, 0.65], [10.071, 4.447, 10.535], [5.315, 7.282, 9.955], [3.079, 7.956, 6.154], [10.717, 5.022, 4.462], [4.388, 3.75, 3.483], [10.17, 1.074, 6.336], [3.101, 1.493, 10.233], [2.85, 1.205, 2.312], [6.894, 0.897, 10.291], [5.904, 7.615, 5.726]], "Ta": [[9.41, 10.258, 1.665], [0.262, 9.198, 4.634], [7.17, 3.63, 1.284], [4.24, 4.741, 6.484], [2.695, 9.257, 9.302], [2.144, 5.879, 10.318], [9.71, 9.973, 9.225], [0.81, 3.903, 7.529]]}}, "run_times": ["a learned potential's quench at 7 K/ps in LAMMPS, 4 melts to a run, 4 runs (398 atoms): 2,898 to 3,028 s each on 4 vCPUs (Intel Xeon).", "a learned potential's quench of 6 small cells in LAMMPS (78 atoms): 227 s on 4 vCPUs (AMD EPYC).", "r²SCAN relaxation, 6 runs (78 to 82 atoms): 28 to 117 s each on 16 vCPUs (AMD EPYC, Intel Xeon).", "r²SCAN single point, 6 runs (78 to 82 atoms): 6 to 15 s each on 16 vCPUs (AMD EPYC, Intel Xeon).", "HSE06 single point, 6 runs (78 to 82 atoms): 13 to 42 s each on 16 vCPUs (AMD EPYC, Intel Xeon)."]}